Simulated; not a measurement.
{"material": "Pm-3m YB₆(110) on I-42d CdSiAs₂(101)", "family": "metals on semiconductors and insulators", "design": {"substrate": "CdSiAs2", "film": "YB6", "fit": 1}, "method": "One abrupt interface between two stoichiometric slabs in vacuum, at 0 K, with the film strained to the substrate. Indices are on the axes of each space group's standard setting. Each crystal was relaxed beforehand in r²SCAN+rVV10 in VASP. The learned potential PET-MAD ranked its faces and endings, and with D3 chose the arrangement, and but for magnetic metals and some other magnets set the film's thinning and inner displacements and each slab's far face, which DFT holds as they are. r²SCAN+rVV10 in our DFT code (PAW, 480 eV, dipole correction) relaxed up to 6 Å on each side of the interface, and the same atoms of each slab alone, for up to three pairs of endings. The values are those of the pair with the highest work of separation less the cost of its two cuts, which is the potential's less what the bare slabs gain in DFT. Band edges are those of the unstrained bulk crystals in HSE06, plus any spin–orbit shift from r²SCAN in VASP, lined up by the atoms' potentials in each slab's middle, and followed to the interface along any field there.", "check_against_measurements": {"summary": "The barriers were compared with published measurements on 249 pairs, whatever face was measured and with a pair's two barriers related by its measured gap, and were 0.45 eV off for electrons and 0.53 for holes (root mean square), with the largest misses on wide gaps. Their differences between two substrates under one metal beat predicting none, though for electrons only narrowly without the gaps of over 5 eV, but those between two metals on one substrate didn't: they were 0.44 eV off against 0.38, though 70% of those measured at 0.2 eV or more had the right sign. The works were compared with those of 62 pairs, mostly from liquid drops on ceramics or glass and then raised by 28% (the median by which the solid metals' calculated surface energies exceed their liquids' measured surface tensions), and were 0.76 J/m² too high on average, most of all on nitrides, SiC and diamond, and their differences were worse than predicting none (1.04 against 0.54 J/m²). The dipole is unchecked. Where two metals' barriers were calculated to differ by 0.65 eV or more, the measured difference was typically a third of that, so a ranking of metals is the calculation's, and may not hold in real contacts. The 25 electron barriers that were calculated at 0.6 eV or less, with 1.5 eV or more for holes, were 0.5 eV too low on average. About a fifth of the library was added after this comparison: most of its magnets, ordered alloys and semimetals, every crystal of over 24 atoms, and those with Pr, Nd or a noble gas. Eleven electron barriers with those metals, seven of them Cr's, were then 0.77 eV off, or 0.43 without Cr on BN, which was 2.2 eV too low. Three more were stopped unfinished.", "properties": {"electron barrier": {"bar": "missed, with an error in a change of substrate of 0.63 eV, against a bar of 0.40 and 1.31 for predicting no change", "least_change_taken_as_resolved": "0.65 eV"}, "hole barrier": {"bar": "missed, with an error in a change of substrate of 0.80 eV, against a bar of 0.40 and 1.71 for predicting no change", "least_change_taken_as_resolved": "0.8 eV"}}, "failed": {"a barrier's change between two metals on one substrate": "an error of 0.44 eV, against a bar of 0.40 and 0.38 for predicting no change", "work of separation": "an error in a change of 1.04 J/m², against a bar of 0.45 and 0.54 for predicting no change"}}, "known_limit": "Against measurements of liquid metals on crystals with a gap, this method's works of separation did worse than predicting no change. They are those of ideal, clean faces, and can be many times the measured ones, above all on diamond, SiC and nitrides. Our DFT code often warns that a k-mesh, which is shifted off Γ, lacks the crystal's symmetry. For 107 bulk crystals with that warning, the HSE06 gaps were within 0.1 eV of VASP's. Its effect on the slabs is untested.", "warnings": ["Nothing tests how far the two crystals would react in time, or whether this interface could be grown. Other faces, endings or oxygen contents can give very different values."], "caution": "Some of these results are doubtful; see the notes after them.", "substrate": {"formula": "CdSiAs2", "space_group": "I-42d", "lattice_lengths_A": [5.9, 5.9, 10.918], "face": "(101)", "cells_in_the_ending": 2, "outer_planes_before_relaxing": "Cd, As at 0.6 Å, Cd at 1.3 Å, As₂ at 2.2 Å", "on_the_relaxed_bare_face": "each element's outermost atom lies at a depth of 0.0 Å for As, 0.5 Å for Cd and 2.1 Å for Si", "hse06_gap_eV": 1.45, "r2scan_rvv10_gap_without_spin_orbit_coupling_eV": 1.13, "spin_orbit_coupling_included": true, "bare_ionisation_energy_eV": 5.1, "bare_electron_affinity_eV": 3.65}, "film": {"formula": "YB6", "space_group": "Pm-3m", "lattice_lengths_A": [4.086, 4.086, 4.086], "face": "(110)", "cells_in_the_ending": 1, "outer_planes_before_relaxing": "B₂, B₂ at 1.1 Å, YB₂ at 2.0 Å, B₂ at 2.9 Å", "on_the_relaxed_bare_face": "each element's outermost atom lies at a depth of 0.0 Å for B and 1.6 Å for Y", "note": "The lattice lengths are the unstrained crystal's, and the bare levels the strained film's.", "bare_work_function_eV": 5.57}, "fit": "3 cells of YB₆(110) on 2 of CdSiAs₂(101), with [1-10] along [010], in 73.2 Å² and 164 atoms; the film is strained by +2.1% and +1.2% in the plane and −1.4% along its normal", "values": {"electron_barrier_eV": 1.06, "hole_barrier_eV": 0.4, "work_of_separation_J_per_m2": 1.07, "shortest_distance_across_A": 2.01, "interface_dipole_eV": 0.87}, "standard_errors": {}, "definitions": {"electron_barrier_eV": "The substrate's conduction edge less the Fermi level.", "hole_barrier_eV": "The Fermi level less the substrate's valence edge.", "work_of_separation_J_per_m2": "The energy to part the interface into two relaxed slabs, with the film still strained.", "shortest_distance_across_A": "The shortest distance between an atom of the substrate and one of the film.", "interface_dipole_eV": "How far joining raises the film's levels against the substrate's, from where a common vacuum level puts them."}, "search": ["the learned potential PET-MAD, with D3's dispersion, relaxed 32 placings of 2 pairs of endings, and has a work of separation of 0.95 J/m² for this one", "CdSiAs₂(101) is made neutral by a partly filled outer plane, and ends, before relaxing and in 2 cells of its face, in Cd, As at 0.6 Å, Cd at 1.3 Å, As₂ at 2.2 Å", "YB₆ ends, before relaxing and in one cell of its face, in B₂, B₂ at 1.1 Å, YB₂ at 2.0 Å, B₂ at 2.9 Å"], "other_endings": ["in the same DFT with YB₆ ending in YB₂, B₂ at 0.9 Å, B₂ at 2.0 Å, YB₂ at 2.9 Å, which ranks 0.04 J/m² behind: electron barrier 1.25 eV, hole barrier 0.20 eV, dipole −1.29 eV and work of separation 1.03 J/m², with a bare work function of 3.61 eV for YB₆ and B–Si nearest across (its joined cell's furthest atom, of Cd, moved 1.45 Å; less sure, for a rearranged joined cell)"], "bonding": "shortest distance across 2.01 Å (B–As, the film's atom first); contacts within 1.17 times their covalent radii and 0.7 Å of both atoms' shortest: B–As 4.1 per nm² at 2.01–2.19 Å, B–Si 1.4 per nm² at 2.12 Å, B–Cd 4.1 per nm² at 2.42–2.64 Å", "structure": {"cell_A": [[5.9, 0.0, 0.0], [0.0, 12.41, 0.0], [0.0, 0.0, 50.4]], "symbols": "Cd As Cd As As Si Si As As Si Si As As Cd Cd As As Cd Cd As As Si Si As As Si Si As As Cd Cd As As Cd Cd As As Si Si As As Si Si As As Cd Cd As As Cd Cd As As Si Si As As Si Si As As Cd Cd As As Cd Cd As As Si Si As As Si Si As As Cd As Cd Y B B B B B B Y B B B B B B Y B B B B B B Y B B B B B B Y B B B B B B Y B B B B B B Y B B B B B B Y B B B B B B Y B B B B B B Y B B B B B B Y B B B B B B Y B B B B B B", "substrate_atoms": 80, "positions_from_the_learned_potential_A": [[2.83, 5.12, 7.31], [0.9, 6.64, 6.84], [2.5, 8.33, 8.11], [1.25, 10.63, 8.4], [4.67, 3.94, 8.56], [2.62, 12.16, 9.48], [0.03, 5.95, 8.91], [4.63, 7.86, 9.6], [1.67, 1.82, 9.32], [5.86, 9.78, 10.2], [3.01, 3.57, 10.24], [4.48, 11.65, 10.73], [1.49, 5.36, 10.7], [0.1, 1.31, 11.45], [2.93, 7.39, 11.57], [1.22, 9.31, 12.16], [4.2, 3.09, 12.21], [2.95, 11.2, 12.83], [0.0, 4.99, 12.83], [1.48, 0.8, 13.69], [4.42, 7.01, 13.69], [2.95, 2.59, 14.13], [0.0, 8.8, 14.13], [4.66, 10.7, 14.77], [1.71, 4.5, 14.77], [0.0, 0.19, 15.42], [2.95, 6.4, 15.42], [4.42, 1.98, 15.86], [1.48, 8.19, 15.86], [0.0, 4.0, 16.72], [2.95, 10.2, 16.72], [1.24, 12.1, 17.37], [4.19, 5.9, 17.37], [2.95, 1.59, 18.02], [0.0, 7.8, 18.02], [1.48, 3.61, 18.88], [4.42, 9.81, 18.88], [2.95, 5.4, 19.32], [0.0, 11.6, 19.32], [4.66, 1.09, 19.96], [1.71, 7.3, 19.96], [0.0, 3.0, 20.61], [2.95, 9.2, 20.61], [4.42, 4.79, 21.05], [1.48, 10.99, 21.05], [0.0, 6.8, 21.91], [2.95, 0.6, 21.91], [1.24, 2.5, 22.56], [4.19, 8.7, 22.56], [2.95, 4.4, 23.21], [0.0, 10.6, 23.21], [1.48, 6.41, 24.07], [4.42, 0.21, 24.07], [2.95, 8.2, 24.51], [0.0, 2.0, 24.51], [4.66, 3.9, 25.16], [1.71, 10.1, 25.16], [0.0, 5.8, 25.8], [2.95, 12.01, 25.8], [4.42, 7.59, 26.24], [1.48, 1.38, 26.24], [0.0, 9.61, 27.1], [2.95, 3.4, 27.1], [1.31, 5.41, 27.75], [4.17, 11.43, 27.75], [3.18, 7.22, 28.67], [5.78, 0.96, 28.28], [1.43, 9.15, 29.28], [4.56, 3.13, 29.06], [2.93, 10.9, 29.7], [0.01, 5.0, 29.69], [4.74, 6.69, 30.82], [1.61, 0.42, 30.12], [0.28, 8.64, 31.3], [2.89, 2.43, 30.55], [4.23, 10.1, 31.61], [1.86, 4.51, 31.16], [0.49, 11.57, 32.22], [4.25, 1.3, 31.94], [0.34, 2.74, 32.52], [5.48, 6.88, 43.36], [2.26, 10.24, 43.56], [2.26, 7.64, 43.56], [1.34, 8.94, 43.08], [3.16, 8.94, 43.05], [0.22, 8.94, 41.83], [4.34, 8.94, 41.86], [2.54, 6.9, 40.94], [5.24, 10.18, 40.93], [5.24, 7.7, 40.92], [4.35, 8.94, 40.1], [0.22, 8.94, 40.09], [3.16, 8.95, 38.99], [1.42, 8.94, 38.99], [5.4, 6.9, 37.94], [2.29, 10.19, 38.11], [2.29, 7.71, 38.11], [1.41, 8.95, 37.23], [3.18, 8.94, 37.25], [0.22, 8.95, 36.07], [4.36, 8.94, 36.09], [2.17, 7.15, 35.03], [5.22, 10.2, 35.25], [5.23, 7.73, 35.16], [4.29, 9.01, 34.34], [0.2, 9.0, 34.29], [3.06, 9.21, 33.14], [1.41, 9.06, 33.06], [5.48, 11.01, 43.36], [2.26, 1.97, 43.56], [2.26, 11.77, 43.56], [1.34, 0.66, 43.08], [3.16, 0.66, 43.05], [0.22, 0.67, 41.83], [4.34, 0.67, 41.86], [2.54, 11.04, 40.94], [5.24, 1.91, 40.93], [5.24, 11.84, 40.92], [4.35, 0.67, 40.1], [0.22, 0.67, 40.09], [3.16, 0.68, 38.99], [1.42, 0.67, 38.99], [5.4, 11.0, 38.05], [2.3, 1.92, 38.14], [2.3, 11.84, 38.15], [1.44, 0.66, 37.29], [3.17, 0.66, 37.3], [0.23, 0.66, 36.24], [4.41, 0.67, 36.28], [2.12, 11.09, 35.18], [5.25, 1.92, 35.42], [5.23, 11.85, 35.35], [4.37, 0.71, 34.57], [0.22, 0.7, 34.5], [3.12, 0.84, 33.51], [1.57, 0.8, 33.61], [5.48, 2.74, 43.36], [2.26, 6.1, 43.56], [2.26, 3.5, 43.56], [1.34, 4.8, 43.08], [3.16, 4.8, 43.05], [0.22, 4.8, 41.83], [4.34, 4.81, 41.86], [2.54, 2.76, 40.94], [5.24, 6.05, 40.93], [5.24, 3.56, 40.92], [4.35, 4.81, 40.1], [0.22, 4.81, 40.09], [3.16, 4.81, 38.99], [1.42, 4.81, 38.99], [5.46, 2.76, 38.1], [2.3, 6.06, 38.13], [2.31, 3.57, 38.12], [1.45, 4.83, 37.25], [3.2, 4.84, 37.27], [0.28, 4.85, 36.11], [4.42, 4.85, 36.15], [2.29, 2.76, 35.34], [5.3, 6.07, 35.21], [5.29, 3.58, 35.34], [4.43, 4.8, 34.39], [0.24, 4.79, 34.35], [3.05, 4.84, 33.65], [1.56, 4.75, 33.33]], "relaxed_positions_A": [[2.83, 5.12, 7.31], [0.9, 6.64, 6.84], [2.5, 8.33, 8.11], [1.25, 10.63, 8.4], [4.67, 3.94, 8.56], [2.62, 12.16, 9.48], [0.03, 5.95, 8.91], [4.63, 7.86, 9.6], [1.67, 1.82, 9.32], [5.86, 9.78, 10.2], [3.01, 3.57, 10.24], [4.48, 11.65, 10.73], [1.49, 5.36, 10.7], [0.1, 1.31, 11.45], [2.93, 7.39, 11.57], [1.22, 9.31, 12.16], [4.2, 3.09, 12.21], [2.95, 11.2, 12.83], [0.0, 4.99, 12.83], [1.48, 0.8, 13.69], [4.42, 7.01, 13.69], [2.95, 2.59, 14.13], [0.0, 8.8, 14.13], [4.66, 10.7, 14.77], [1.71, 4.5, 14.77], [0.0, 0.19, 15.42], [2.95, 6.4, 15.42], [4.42, 1.98, 15.86], [1.48, 8.19, 15.86], [0.0, 4.0, 16.72], [2.95, 10.2, 16.72], [1.24, 12.1, 17.37], [4.19, 5.9, 17.37], [2.95, 1.59, 18.02], [0.0, 7.8, 18.02], [1.48, 3.61, 18.88], [4.42, 9.81, 18.88], [2.95, 5.4, 19.32], [0.0, 11.6, 19.32], [4.66, 1.09, 19.96], [1.71, 7.3, 19.96], [0.0, 3.0, 20.61], [2.95, 9.2, 20.61], [4.42, 4.79, 21.05], [1.48, 10.99, 21.05], [0.0, 6.8, 21.91], [2.95, 0.6, 21.91], [1.24, 2.5, 22.56], [4.19, 8.7, 22.56], [2.95, 4.4, 23.21], [0.0, 10.6, 23.21], [1.48, 6.41, 24.07], [4.42, 0.21, 24.07], [2.95, 8.2, 24.51], [0.0, 2.0, 24.51], [4.66, 3.9, 25.16], [1.71, 10.1, 25.16], [0.0, 5.8, 25.8], [2.95, 12.01, 25.8], [4.42, 7.59, 26.24], [1.48, 1.38, 26.24], [0.0, 9.61, 27.1], [2.95, 3.4, 27.1], [1.32, 5.43, 27.77], [4.17, 11.43, 27.75], [3.23, 7.21, 28.68], [5.77, 0.97, 28.27], [1.43, 9.14, 29.27], [4.59, 3.16, 29.07], [2.92, 10.91, 29.69], [0.03, 5.02, 29.72], [4.75, 6.68, 30.86], [1.59, 0.42, 30.14], [0.28, 8.61, 31.27], [2.92, 2.41, 30.55], [4.23, 10.09, 31.59], [1.96, 4.53, 31.21], [0.65, 11.42, 32.25], [4.3, 1.21, 31.86], [0.25, 2.8, 32.47], [5.45, 6.84, 43.38], [2.24, 10.21, 43.59], [2.24, 7.6, 43.59], [1.31, 8.9, 43.11], [3.14, 8.9, 43.07], [0.19, 8.91, 41.86], [4.32, 8.91, 41.89], [2.52, 6.86, 40.97], [5.22, 10.15, 40.95], [5.22, 7.67, 40.95], [4.33, 8.91, 40.13], [0.19, 8.91, 40.12], [3.14, 8.92, 39.02], [1.39, 8.91, 39.02], [5.23, 6.84, 38.21], [2.27, 10.15, 38.14], [2.27, 7.67, 38.14], [1.39, 8.91, 37.25], [3.15, 8.92, 37.26], [0.19, 8.93, 36.09], [4.34, 8.93, 36.11], [2.19, 7.2, 34.87], [5.21, 10.18, 35.24], [5.18, 7.71, 35.16], [4.28, 9.0, 34.33], [0.19, 8.97, 34.3], [3.05, 9.2, 33.11], [1.38, 9.01, 33.04], [5.45, 10.98, 43.38], [2.24, 1.93, 43.59], [2.24, 11.74, 43.59], [1.31, 0.63, 43.11], [3.14, 0.63, 43.07], [0.19, 0.63, 41.86], [4.32, 0.64, 41.89], [2.52, 11.0, 40.97], [5.22, 1.88, 40.95], [5.22, 11.8, 40.95], [4.33, 0.64, 40.13], [0.19, 0.64, 40.12], [3.14, 0.64, 39.02], [1.39, 0.64, 39.02], [5.24, 10.98, 38.18], [2.28, 1.89, 38.17], [2.28, 11.8, 38.17], [1.42, 0.64, 37.31], [3.14, 0.64, 37.31], [0.2, 0.64, 36.25], [4.39, 0.64, 36.28], [2.33, 11.14, 35.25], [5.23, 1.91, 35.41], [5.21, 11.83, 35.33], [4.37, 0.7, 34.54], [0.23, 0.7, 34.51], [3.14, 0.82, 33.45], [1.6, 0.76, 33.64], [5.45, 2.7, 43.38], [2.24, 6.07, 43.59], [2.24, 3.47, 43.59], [1.31, 4.77, 43.11], [3.14, 4.77, 43.07], [0.19, 4.77, 41.86], [4.32, 4.77, 41.89], [2.52, 2.73, 40.97], [5.22, 6.01, 40.95], [5.22, 3.53, 40.95], [4.33, 4.77, 40.13], [0.19, 4.77, 40.12], [3.14, 4.78, 39.02], [1.39, 4.77, 39.02], [5.25, 2.68, 38.21], [2.27, 6.02, 38.16], [2.28, 3.54, 38.14], [1.41, 4.81, 37.27], [3.16, 4.81, 37.28], [0.22, 4.84, 36.14], [4.36, 4.83, 36.16], [2.33, 2.7, 35.36], [5.23, 6.05, 35.22], [5.24, 3.57, 35.35], [4.36, 4.79, 34.4], [0.17, 4.78, 34.36], [2.98, 4.78, 33.59], [1.48, 4.7, 33.34]], "largest_force_eV_per_A": 0.069}, "notes_on_the_results": {"warnings": ["CdSiAs₂'s bare levels, and so the dipole, are those of its partly filled plane, and may be far from a real surface's. So may the line-up, where the crystals hardly bond.", "The joined cell has rearranged, moving an atom of Cd in CdSiAs₂ by 1.5 Å, and another search could end elsewhere."]}, "run_times": ["structure search with the learned potential PET-MAD and D3 (164 atoms): 533 s on 16 vCPUs (AMD EPYC).", "r²SCAN+rVV10 potentials and edges of a bulk crystal in our DFT code (8 atoms): 9 s on 16 vCPUs (Intel Xeon).", "HSE06 band edges of a bulk crystal in our DFT code (8 atoms): 12 s on 16 vCPUs (AMD EPYC).", "r²SCAN+rVV10 relaxation of a slab in our DFT code, 5 runs (80 to 164 atoms): 80 to 1,096 s each on 16 vCPUs (AMD EPYC, Intel Xeon).", "r²SCAN+rVV10 single point of a slab in our DFT code, 5 runs (80 to 164 atoms): 57 to 725 s each on 16 vCPUs (AMD EPYC, Intel Xeon)."]}